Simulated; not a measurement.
{"formula": "Eu3ThAl8", "space_group": "R3m", "property": "magnetic ground state among collinear orders", "method": {"name": "r²SCAN", "program": "dft", "known_error": "On compounds whose moments are Eu's in our tests, it told rightly whether a magnet has a net moment or is an antiferromagnet in 40 of 65, gave a net moment to 25 of the 51 antiferromagnets, and gave moments to all 6 that have no magnetic order. Its competing phases and elements may have used any of our builds. Put on one zero, their energies agreed within 0.13 meV per atom in nine of ten, but about one magnetic run in fifty ended in another state."}, "notes": ["The moments are spins alone, and a site's is that within a sphere whose radius is about 0.4 of its atom's shortest bond.", "A label such as Eu1 counts that element's sites, in the structure's order.", "The values with spin–orbit coupling rest on a further run, with no atom moved and the spins started along c. All the others leave it out.", "The polarisation is averaged over about 0.1 eV.", "Eu's filled 4f levels lie too high, and can add states of one spin at the Fermi level, so the polarisation may be far too large.", "r²SCAN puts Eu's filled 4f levels too high, which narrows the gap of a compound of divalent Eu or closes it, and its volume can be 5% too small.", "r²SCAN can choose the wrong magnetic order in a metal."], "caution": "Some of these results are doubtful; see the notes after them.", "values": {"magnetic_order": "ferrimagnetic", "kind_of_order_is_decided_in_this_method": true, "net_moment_μB_per_formula_unit": 7.41, "magnetisation_T": 0.33, "site_moments_μB": {"Eu1": 6.87, "Eu2": -6.84, "Eu3": 6.85, "Th": 0.1}, "spin_polarisation_at_fermi_level_percent": 4, "with_spin_orbit": {"sizes_of_spin_moments_μB": {"Eu": 6.81}, "net_spin_moment_μB_per_formula_unit": 7.32}, "without_it_on_the_same_k_points": {"sizes_of_spin_moments_μB": {"Eu": 6.85}, "net_spin_moment_μB_per_formula_unit": 7.36}, "list_of_orders": [{"order": "the ground state's order (spins opposed in all of the Eu1–Eu2 pairs at 3.45 Å, all of the Eu2–Eu3 pairs at 3.47 Å and none of the Eu1–Eu3 pairs at 5.71 Å)", "energy_meV_per_magnetic_atom": -7.3}, {"order": "spins opposed in none of the Eu1–Eu2 pairs at 3.45 Å, 1/3 of the Eu2–Eu3 pairs at 3.47 Å and 2/3 of the Eu1–Eu3 pairs at 5.71 Å", "energy_meV_per_magnetic_atom": -6.9}, {"order": "spins opposed in all of the Eu1–Eu2 pairs at 3.45 Å, 1/3 of the Eu2–Eu3 pairs at 3.47 Å and 1/3 of the Eu1–Eu3 pairs at 5.71 Å", "energy_meV_per_magnetic_atom": -6.4}, {"order": "parallel spins", "energy_meV_per_magnetic_atom": 0}]}, "structure": {"cell": {"a": 5.677, "c": 27.78}, "sites": [["Eu", "3a", 0, 0, 0], ["Eu", "3a", 0, 0, 0.1243], ["Eu", "3a", 0, 0, 0.4983], ["Th", "3a", 0, 0, 0.624], ["Al", "3a", 0, 0, 0.3121], ["Al", "3a", 0, 0, 0.8111], ["Al", "9b", 0.166, 0.834, 0.8958], ["Al", "9b", 0.1675, 0.8325, 0.3943]], "relaxed_in": "r²SCAN", "starting_structure": "a guess, made by putting other elements into another crystal's structure, and relaxing or resizing it with learned potentials"}, "ground_state": {"method": "r²SCAN", "program": "dft", "energy_above_hull_meV_per_atom": 3}, "notes_on_the_results": {"notes": ["By their coarse meshes of k-points, the list's energies can be several meV off.", "Spins are opposed in all of the Eu1–Eu2 pairs at 3.45 Å and in all of the Eu2–Eu3 pairs at 3.47 Å.", "This is the lowest state found from 16 collinear starts. The list's distances and energies, per Eu, are from rougher runs with fewer k-points, on the structure relaxed from parallel spins. With the full k-points, and relaxed only where that promised a gain, this state lies 8.4 meV per Eu below parallel spins. Relaxing this order promised next to no gain, so its structure is the one to which the parallel start relaxed. The list leaves out further states, from −6.1 up."]}}